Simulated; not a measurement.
{"reaction": "CrO2Cl2 + SiH4 → CrO2(SiH3)Cl + HCl", "what": "Silylation in the gas: the SiH3 of SiH4 takes the place of Cl on Cr, and that leaves with its H.", "about": "One reaction of two uncharged molecules in the gas. The first is a precursor for atomic layer or chemical vapour deposition, a fragment of one or the product of its earlier exchanges, and the other a co-reactant, etchant, by-product or radical that it may meet. Such reactions run where doses overlap, and are only analogues of those on a surface. The reaction was listed by rule, so the same pair may react faster in another way, and its molecules may never have been made. Each is taken as a monomer, though some, such as BH3 and many of Al's, dimerise. Formulas show which atoms are joined, and no multiple bonds.", "method": {"program": "PySCF 2.15.1, in Gaussian basis sets with density fitting. Elements beyond Kr have scalar-relativistic core potentials, and lighter ones no relativity.", "search": "The learned potential OrbMol-v2 searched each molecule's shapes, conformers and spins. It sought the path from random guesses with the bonds half made, and by drawing the free molecules together, and followed each saddle down on both sides. Isomers of one complex are taken to interconvert freely.", "structures": "The lowest few forms of each molecule and the lowest path's saddles were relaxed in ωB97X-D3(BJ), in def2-TZVP with def2-SVP on C and H. So were that path's intermediates, and the reactants' complex and the deepest one where the potential binds them by over 34 kJ/mol, in one whole spin. That functional also gave the harmonic vibrations (by finite differences), the dipoles, the Mayer bond orders and the Hirshfeld charges, whose free atoms are spherical, spin-restricted Hartree–Fock ones.", "energies": "Single points on those structures in def2-TZVPD, with no counterpoise correction. ωB97M-V is the main method, and each molecule has the spin that is lowest in it. Open shells are unrestricted, and so is a singlet saddle, pair's complex or molecule with a partly filled d shell, where ωB97X-D3(BJ) finds that lower. Those states were tested for stability only in that functional, from which the others start. The d⁰ molecules of Cr, Ru and Os were tested too, unless a doubt says otherwise, but are taken as open shells only where all four functionals prefer that by 8 kJ/mol or more, since exact exchange favours it. Other singlet molecules are restricted and untested. r²SCAN has no exact exchange, and usually puts barriers too low. Spin–orbit coupling is left out, but for the levels of free O, OH and halogen atoms, which are from separate first-order PBE0 runs in our DFT code.", "CCSD(T)": "On restricted Hartree–Fock orbitals with a frozen core, in def2-TZVPP, plus MP2's change on going to def2-QZVPP. It isn't extrapolated to a complete basis. Transition metals' outer s and p shells, and the d shells of Ga to Br and In to I, are correlated in these valence bases with no counterpoise correction, which overbinds their saddles and complexes (by up to 26 kJ/mol, or 39%, in a few tests in MP2).", "thermal_terms": "Ideal gases at 1 bar, of rigid rotors with unscaled harmonic vibrations, each in one conformer. The entropy of modes under about 100 cm⁻¹ is damped by Grimme's formula. All the methods share these terms.", "rates": "Transition-state theory from the free reactants over each saddle, with Eckart's tunnelling. That is in series with their meeting, as hard spheres 5 Å across, and with the products' parting, by detailed balance with such a meeting (or for a single product, with its falling apart at kT/h). They're forward rates, in the limit of high pressure, with any complex in a steady state. An error of 10 kJ/mol changes one eightfold at 300 °C. The shared entropies' error can be tenfold too, and isn't in the spread."}, "known_errors": ["Against measurements on small molecules, ωB97M-V missed three of our five marks. Its reaction enthalpies are off by 7 kJ/mol on average (8%) in 27 cases with no transition metal, which passed, and by 20 (24%) in 14 with one, which missed. Its 16 rates of abstraction are off threefold on average, which passed. Its 12 other rates are off twentyfold, and their changes between like cases by 106%, which missed. The worst are its only two of transition metals: Ti(NMe2)4 with NH3 is ten million times too slow, for no known reason, and Fe(CO)4 with H2, which changes spin, 20,000 times too fast. Its 20 activation energies are off by 7 kJ/mol (42%), which missed. In that order CCSD(T), which lacks that Ti case, is off by 6%, 16%, elevenfold, eightfold and 21%. Four more cases have no calculated rate. Nearly all the rates are of silanes and germanes, and none is of Mo, W, Ru, Rh or Ir, nor of an exchange between centres, a silylation, an addition to an oxo or a transfer of O.", "In 47 random cases with a rate, most of them small, a separate search from other random starts gave one over ten times higher in 1 (2%), by 300,000 times, and over ten times lower in 2.", "DFT refines only the potential's lowest saddle for a stage, unless that fails. "], "molecules": {"CrO2Cl2": {"spin": "singlet", "reacting_bonds": ["Cr–Cl 2.11 Å, order 1.05"], "charges_e": ["Cr +0.70"], "dipole_D": 0.34, "symmetry_number": 2}, "SiH4": {"spin": "singlet", "reacting_bonds": ["H–Si 1.48 Å, order 0.96"], "dipole_D": 0.0, "symmetry_number": 12}, "CrO2(SiH3)Cl": {"spin": "singlet", "reacting_bonds": ["Cr–Si 2.39 Å, order 0.80"], "charges_e": ["Cr +0.60"], "dipole_D": 2.05, "symmetry_number": 1}, "HCl": {"spin": "singlet", "reacting_bonds": ["H–Cl 1.28 Å, order 0.99"], "dipole_D": 1.26, "symmetry_number": 1}}, "reaction_enthalpy_at_298_K_kJ_mol": {"ωB97M-V": 21.2, "PW6B95-D3(BJ)": 37.2, "PBE0-D3(BJ)": 38.5, "r²SCAN-D4": 70.6, "CCSD(T)": 27.6, "range": "49.4 kJ/mol, 127% of their mean size", "signs": "agree"}, "of_which_zero_point_kJ_mol": -3.5, "reaction_entropy_at_298_K_J_mol_K": 21.9, "ωB97M-V_reaction_free_energy_at_1_bar_kJ_mol": {"100 °C": 13.3, "200 °C": 11.3, "300 °C": 9.2, "400 °C": 7.0}, "paths": [{"whole_spin": "singlet", "tries": 192, "path": "The lowest found. A lower one may exist.", "stages": [{"saddle_between": "the reactants' complex and the products' complex, by descents in DFT", "imaginary_mode_cm-1": "701i", "enthalpy_over_the_free_reactants_at_298_K_kJ_mol": {"ωB97M-V": 153.9, "PW6B95-D3(BJ)": 153.2, "PBE0-D3(BJ)": 142.5, "r²SCAN-D4": 160.4, "CCSD(T)": 134.4, "range": "26.0 kJ/mol, 17% of their mean size", "signs": "agree"}, "of_which_zero_point_kJ_mol": -2.6, "entropy_at_298_K_J_mol_K": -137.5, "parting": ["Cr–Cl 2.34 Å, order 0.69", "H–Si 1.89 Å, order 0.19"], "forming": ["Cr–Si 2.65 Å, order 0.59", "H–Cl 1.48 Å, order 0.48"], "other_bonds_between_the_two": ["Cr–H 1.82 Å, order 0.24", "Cl–Si 2.48 Å, order 0.39"], "charge_on_the_first_reactants_atoms_e": -0.11, "structure_Å": "Cr 0.00 0.00 0.00; Cl -0.67 -0.43 2.10; Cl 1.46 1.24 -1.33; O -1.31 0.54 -0.62; O 0.50 -1.40 -0.44; Si 1.14 1.27 2.03; H 1.32 1.25 0.15; H 1.91 0.33 2.85; H 0.17 2.17 2.67; H 2.17 2.18 1.41"}]}], "rates": {"°C": [100, 200, 300, 400], "log10_rate_constant_cm3_per_molecule_and_s": {"ωB97M-V": [-35.0, -30.4, -27.3, -25.1], "PW6B95-D3(BJ)": [-34.9, -30.3, -27.2, -25.0], "PBE0-D3(BJ)": [-33.5, -29.1, -26.3, -24.2], "r²SCAN-D4": [-35.9, -31.1, -27.9, -25.6], "CCSD(T)": [-32.3, -28.2, -25.5, -23.6], "range": [3.6, 2.9, 2.4, 2.0]}, "ωB97M-V_log10_chance_per_collision": [-25.7, -21.1, -18.0, -15.9], "ωB97M-V_limited_at_300_°C_by": "a saddle", "ωB97M-V_tunnelling_factor_at_the_highest_saddle": [1.4, 1.2, 1.1, 1.1]}, "doubts": ["Some of these results are doubtful; see the notes after them."], "notes_on_the_results": {"doubts": ["CCSD(T) is unsure for CrO2(SiH3)Cl, whose T1 diagnostic is 0.049.", "In ωB97X-D3(BJ) CrO2(SiH3)Cl has a singlet form at least 194 kJ/mol lower, in which a new O–Si bond has formed, so it may not last.", "CCSD(T) is unsure for the singlet saddle, whose T1 diagnostic is 0.048.", "DFT didn't confirm the potential's lowest saddle for a stage of the singlet path, so the one given is from its next, which was up to 39 kJ/mol higher."]}, "run_times": ["search over shapes, conformers and spins, with the learned potential OrbMol-v2, 4 runs (2 to 8 atoms): 10 to 20 s each on 4 vCPUs (AMD EPYC, Intel Xeon).", "ωB97X-D3(BJ) relaxations and vibrations, and single points in four functionals, in PySCF, 4 runs (5 to 8 atoms): 191 to 1,728 s each on 8 vCPUs (AMD EPYC, Intel Xeon).", "ωB97X-D3(BJ) relaxations and vibrations, and single points in four functionals, in PySCF, 2 runs (2 to 5 atoms): 8 to 24 s each on 4 vCPUs (AMD EPYC).", "search for a reaction's path, with the learned potential OrbMol-v2, 2 runs (10 atoms): 119 to 426 s each on 16 vCPUs (AMD EPYC, Intel Xeon).", "ωB97X-D3(BJ) saddle search and vibrations, and single points in four functionals, in PySCF (10 atoms): 5,103 s on 8 vCPUs (Intel Xeon).", "CCSD(T) in a triple-zeta basis, and MP2 in that and a quadruple-zeta one, in PySCF (10 atoms): 1,452 s on 16 vCPUs (Intel Xeon).", "CCSD(T) in a triple-zeta basis, and MP2 in that and a quadruple-zeta one, in PySCF, 2 runs (5 to 8 atoms): 278 to 542 s each on 8 vCPUs (AMD EPYC).", "CCSD(T) in a triple-zeta basis, and MP2 in that and a quadruple-zeta one, in PySCF, 2 runs (2 to 5 atoms): 4 to 38 s each on 4 vCPUs (AMD EPYC)."]}